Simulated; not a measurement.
{"property": "ideal shear strength", "host": "MoP", "host_structure": "WC-type", "load": "shear on (0 0 0 1) along [1 -1 0 0]", "series": ["Ideal strengths of WC-type MoP", "The ideal strength of WC-type crystals in shear on (0 0 0 1) along [1 -1 0 0]"], "definition": "The crystal's (0 0 0 1) planes, whose normal is z, are sheared evenly towards [1 -1 0 0], which is x, with its atoms and the other five stresses relaxed. The ideal strength is the first peak of the true stress against the engineering strain, along a path that keeps the cell's periodicity and the symmetry that the load leaves. It is an upper bound for a crystal with no defects, and real ones usually fail far below it.", "method": "r²SCAN, PBEsol and RPBE each relaxed the crystal and followed its own path, in VASP 6.6.1 (a patched build), in a cell of 2 atoms with 6,859 k-points and Methfessel–Paxton smearing of 0.2 eV. All values are from plane waves to 600 eV and the PAW datasets Mo_sv_GW and P_h. Stresses were corrected for the basis's Pulay stress. An optimiser of ours relaxed whatever the load's symmetry leaves free, until what was left should change the stress by about 1% or 0.02 GPa, though a point, even the peak, can be some 6% high where the crystal is about to give way. The highest point was then nudged, within that symmetry, and relaxed again more tightly. A fall of under 2% or 0.12 GPa isn't counted as a peak. The peak is the highest calculated point, so its strain can be off by half a step, and its stress can be about 2% low. The runs had no spin, and at the highest stress a start from parallel moments found no lower state. r²SCAN's path was tested near its highest stress, and further back if it was unstable there. The test took the phonons by finite displacements (Phonopy), at the 16 wavevectors of a supercell of 32 atoms with 160 k-points, and long waves in every direction from the elastic constants under that stress. It misses instabilities at other wavevectors, and any that has healed by that strain. Wavevectors are in the conventional cell's reciprocal vectors. There is no spin–orbit coupling, zero-point motion or temperature.", "known_errors": "On the cases calculated so far, the main method missed its check against published measurements, most of them taken from abstracts or at second hand: a crystal's lowest limit in shear differed from the stress at an indenter's first pop-in by 38% (1.9 GPa) at the median of 22 crystals, and was the higher in 12, and the order was right in 83% of the pairs whose measurements differ by over 30%. In a sample of cases, a finer k-mesh with less smearing moved most peaks by under 1%, but several metals' by up to 7%. Where a curve pauses, the mesh can also decide whether that pause counts as the first peak, and so change the value severalfold. Single points in a second code, our DFT code, on the same structures gave most peak stresses within 2%, and all over 1 GPa within 6%. A metal's first slope is less certain than its peak. ", "peak_stress_GPa": {"r2SCAN": 21.7, "PBEsol": 23.0, "RPBE": 19.8}, "agreement": "The methods span 3.2 GPa, or 15% of their mean size.", "strain_at_the_peak_percent": {"r2SCAN": 17.5, "PBEsol": 17.5, "RPBE": 17.5}, "how_the_path_ends": {"r2SCAN, PBEsol and RPBE": "The stress passes through a smooth peak."}, "earlier_instability": "In r²SCAN no tested phonon or long wave is clearly unstable at a strain of 17.5%, where the stress is 100% of its highest.", "peak_stress_over_modulus_under_this_load_r2SCAN": 0.124, "unstrained_crystal": {"space_group": "P-6m2 (187)", "conventional_cell_to_which_the_indices_refer": {"r2SCAN": {"a_ang": 3.235, "c_ang": 3.182, "gamma": 120.0}, "PBEsol": {"a_ang": 3.207, "c_ang": 3.175, "gamma": 120.0}, "RPBE": {"a_ang": 3.256, "c_ang": 3.206, "gamma": 120.0}}, "modulus_under_this_load_from_the_elastic_constants_r2SCAN_GPa": 175, "the_same_from_a_parabola_through_the_path's_first_three_points_r2SCAN_GPa": 176, "structure_r2SCAN": {"cell_ang": [[2.802, 1.618, 0.0], [-2.802, 1.618, 0.0], [0.0, 0.0, 3.182]], "atoms_ang": ["Mo 0.000 0.000 0.000", "P -0.934 1.618 1.591"]}}, "path_r2SCAN": {"columns": ["strain_percent", "stress_GPa", "energy_meV_per_atom", "volume_change_percent", "strain_along_z_percent", "the_Mo–P_bond_that_stretches_most_ang"], "rows": ["0.0 | 0.0 | 0.0 | 0.0 | 0.0 | 2.453", "1.4 | 2.45 | 1.5 | 0.0 | 0.0 | 2.471", "3.5 | 6.07 | 9.6 | 0.1 | 0.1 | 2.499", "7.0 | 11.8 | 37.9 | 0.4 | 0.3 | 2.552", "10.5 | 16.6 | 82.9 | 1.0 | 0.6 | 2.615", "14.0 | 20.2 | 141.3 | 1.7 | 1.1 | 2.695", "17.5 | 21.7 | 206.9 | 2.6 | 1.5 | 2.8", "19.2 | 21.6 | 240.5 | 3.1 | 1.6 | 2.86", "21.0 | 20.8 | 272.8 | 3.6 | 1.7 | 2.927"]}, "tests_of_stability_r2SCAN": {"columns": ["strain_percent", "lowest_phonon", "stiffness_of_the_softest_long_wave_GPa"], "rows": ["17.5 | 2.25 THz at q = (0, 0, 0.5) | 0.1"]}, "path_PBEsol_strain_percent_and_stress_GPa": "0.0 0.0; 1.4 2.57; 3.5 6.36; 7.0 12.3; 10.5 17.5; 14.0 21.2; 17.5 23.0; 21.0 22.4", "path_RPBE_strain_percent_and_stress_GPa": "0.0 0.0; 1.4 2.25; 3.5 5.56; 7.0 10.8; 10.5 15.2; 14.0 18.4; 17.5 19.8; 19.2 19.7; 21.0 19.0", "at_the_highest_stress_r2SCAN": {"space_group": "Cm (8)", "stresses_xx_yy_zz_yz_xz_xy_GPa_tension_positive": [0.01, -0.04, -0.01, 0.0, 21.7, 0.0], "bonds_in_the_cell_with_their_lengths_unstrained_and_here_ang": ["1 Mo–P: 2.45 to 2.80", "2 Mo–P: 2.45 to 2.52", "2 Mo–P: 2.45 to 2.39", "1 Mo–P: 2.45 to 2.31"], "structure": {"cell_ang": [[2.818, 1.626, 0.0], [-2.818, 1.626, 0.0], [0.557, 0.0, 3.228]], "atoms_ang": ["Mo -0.050 0.000 -0.022", "P -0.611 1.626 1.636"]}}, "run_times": ["r²SCAN relaxation of the crystal, in VASP (2 atoms): 199 s on 16 vCPUs (Intel Xeon).", "r²SCAN relaxations along the path, in VASP, 2 runs (2 atoms): 664 to 1,286 s each on 16 vCPUs (AMD EPYC).", "r²SCAN single point at the peak, and a trial of moments, in VASP (2 atoms): 939 s on 16 vCPUs (AMD EPYC).", "r²SCAN phonons and stiffness of the unstrained crystal, in VASP (32 atoms): 6,111 s on 32 vCPUs (AMD EPYC).", "r²SCAN phonons and stiffness of the strained crystal, in VASP (32 atoms): 17,379 s on 32 vCPUs (AMD EPYC).", "PBEsol relaxation of the crystal, in VASP (2 atoms): 52 s on 16 vCPUs (AMD EPYC).", "PBEsol relaxations along the path, in VASP (2 atoms): 679 s on 16 vCPUs (AMD EPYC).", "RPBE relaxation of the crystal, in VASP (2 atoms): 52 s on 16 vCPUs (AMD EPYC).", "RPBE relaxations along the path, in VASP (2 atoms): 828 s on 16 vCPUs (AMD EPYC)."]}